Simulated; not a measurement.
{"formula": "Ti3Se2", "space_group": "I4/mmm", "property": "orbital make-up of the electronic states", "method": {"name": "r²SCAN+rVV10, with Löwdin's projections of the states", "program": "our DFT code", "known_error": "In our tests on 61 crystals, our DFT code and VASP agreed within 0.05 eV on a centre and 1 point on a share nine times in ten, but another choice of orbitals often changes a share by 10 to 60% of itself, and typically moves a centre by 0.1 eV, or by 0.3 for an early metal's d and 0.7 for a metal's p."}, "notes": ["Our DFT code projects the states on free atoms' orbitals, made orthogonal by Löwdin's method, and our own script averages over energy, so counts and shares are approximate.", "A shell's centre is the mean energy of the middle 80% of its filled states, over all its element's atoms, and its marks are the means around their 10% and 90% points. Its count includes its share of the bonds, so a formally empty shell has one too.", "Energies are from the Fermi level, and states are counted down to −17 eV. A shell may have gaps between its marks, so its centre is a mean and needn't be a level. Weight in a distant band can pull a mark far out, and the centre too.", "Densities of states are of both spins, and are converged to about 5%, except beside narrow peaks and in dips. Those at the Fermi level are averaged over about 0.1 eV, so beside a steep edge they take in its tail.", "The rest of the states lies in shells that aren't named, such as most elements' outer s, or in no orbital, as between the atoms. Most metals' empty p shells aren't projected on, so their neighbours' counts and shares take in part of that weight.", "These states are calculated without spin–orbit coupling, which would split Se 4p."], "values": {"filled_shells": {"Ti 3d": {"electrons_per_atom": 2.9, "centre_eV": -1.62, "lower_mark_eV": -5.0, "upper_mark_eV": -0.3}, "Se 4p": {"electrons_per_atom": 4.6, "centre_eV": -4.28, "lower_mark_eV": -6.0, "upper_mark_eV": -2.4}}, "states_at_the_fermi_level_per_eV_per_atom": 0.39, "mean_states_per_eV_per_atom_in_ranges_from_the_fermi_level": {"−1.5 to 0 eV": 0.81, "−0.3 to 0 eV": 0.48, "0 to 0.3 eV": 0.43, "0 to 1.5 eV": 0.78}, "shares_at_the_fermi_level_percent": {"Ti 3d": 91, "Se 4p": 5, "the rest": 4}, "states_at_the_fermi_level_per_eV_per_atom_of_its_element": {"Ti 3d": 0.59, "Se 4p": 0.043}}, "structure": {"cell": {"a": 3.358, "c": 16.481}, "sites": [["Ti", "2a", 0, 0, 0], ["Ti", "4e", 0, 0, 0.4014], ["Se", "4e", 0, 0, 0.1605]], "relaxed_in": "r²SCAN+rVV10", "starting_structure": "a guess, made by putting other elements into a known structure and scaling its cell"}, "ground_state": {"method": "r²SCAN+rVV10", "program": "our DFT code", "energy_above_hull_meV_per_atom": 43, "magnetic_order": "none"}, "notes_on_the_results": {"notes": ["Within 1.5 eV of the Fermi level the density of states, per eV and atom and averaged over about 0.1 eV, is highest (1.47) at −0.75 eV. It stays above half of that from −1.13 to −0.28 eV. Within 1.5 eV of the Fermi level it is lowest (0.31) at −1.30 eV."]}, "run_times": {"this_property": ["Our DFT code, r²SCAN+rVV10 single point with density of states (5 atoms, 11×11×11 k-mesh, 20×20×20 k-mesh for the density of states): 13 s on 16 vCPUs (AMD EPYC)."]}}